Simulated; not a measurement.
{"property": "local vibrational modes of a defect", "host": "bixbyite Sc₂O₃", "formula": "Sc2O3", "defect": "N on a site of O paired with N on a site of O", "symbol": "N_O–N_O", "charge": "+1", "space_group_of_the_host": "Ia-3", "series": ["Local modes of N on a site of O paired with another defect, in bixbyite Sc₂O₃", "Local modes of N_O–N_O in bixbyite Sc₂O₃, by charge", "Local modes of N_O–N_O(+1) across hosts"], "method": "Every value is calculated by DFT, and not measured, in the plane-wave PAW program VASP 6.6.1, and is in the meta-GGA r²SCAN unless it's under another method's name. The cell has 80 sites, on the lattice of r²SCAN in our DFT code, with one mean-value k-point, a cutoff of 500 eV and the PAW files N_GW_new, O_GW_new and Sc_sv_GW. Its charge has a uniform background, and its forces no correction for that. Each run began with a rough one in PBEsol, from neutral atoms, whose mismatch in charge can set off a BRMIX warning there. The form and spin that it starts from were the lowest at this charge in HSE06, in a search of many sites, shapes and spins in our DFT code, on an earlier build, in which this charge is stable for some Fermi levels. That leaves out states whose carrier spreads into the host's bands. Such a search misses a lower form in about 4% of cases. r²SCAN relaxed that start, and moved each light atom (N#2 and N#1) by ±0.02 Å along three axes. The other force constants began as the perfect supercell's in r²SCAN, with guessed springs for new bonds. Those that a local mode needs were then calculated, by further moves along it, until at least 95% of it lay along calculated moves. That analysis is by our own code. To compare methods, the screened hybrid HSE06 and the GGAs PBEsol and RPBE were each set to relax the defect in that cell, and to move it there along the highest of those modes, up to three (only the highest of a degenerate set), allowing for a small change in their shape. All keep that one lattice. Each method's own would change its values. There is no dispersion term, spin–orbit coupling, temperature or zero-point expansion of the lattice.", "lab_check": "For modes of heavier atoms, r²SCAN passed a check against 45 measured lines in semiconductors, with none in an oxide. It found no mode for one. Its harmonic values of the rest were 2.0% off on average and 9% at worst, and its changes between defects in one host were 8% off, with the right sign in 269 of the 270 that were over 3%. HSE06 was about 2% off, and PBEsol and RPBE 3 to 4% too low. Over both H and heavier atoms, 45 isotope shifts were 4.6% off. Most of the measured lines were read in abstracts, reviews and tables, and no mode in a gap of the host's bands was among them.", "known_error": "In 95 defects in oxides, nitrides and other crystals with wide gaps, a cell of about twice this size changed local modes by 0.5% on average and 2.6% at most, but for one that relaxed otherwise. A 2×2×2 k-mesh changed those of about 120 defects by 0.2% on average and 3% at most. Harder PAW files at 950 eV changed 115 defects' modes by 0.5% on average and 7% at most. Moving every atom changed three defects' by at most 0.2%. A mode near a band's edge can count as local in one cell and not in another, and one can be missed if it's weakly localised, above all in a gap, or if it lies mostly on a displaced neighbour. Under 1,000 cm⁻¹ HSE06's values, which come from its forces, are now and then rough. ", "definitions": "A local mode here lies outside the perfect crystal's phonon bands (over 1% above their top, or in a gap and 2.5% clear of them), and has at least 30% of its kinetic energy on the light atoms and their neighbours. The defect's other atoms may have modes of their own, which are given apart, and only where they were calculated and lie over 2% above the bands. The point group is that of the atoms within about 3 Å of the defect, to 0.05 Å. Modes that it makes degenerate are given as one, at their mean, since the cell's shape and its k-points can split them, and can lower the point group too. Wavenumbers are harmonic unless they're called anharmonic, and are for each element's commonest isotope. Whether a mode shows in infrared absorption or Raman scattering isn't calculated. A light atom's force constants and own wavenumbers are with every other atom held, along its three principal axes, and aren't lines of a spectrum. Its quartiles are those of the wavenumbers among which its kinetic energy along that axis is shared once all atoms move. Inside the host's bands these are rough, since they rest mostly on the perfect crystal's force constants, and are no sharp lines. A small v is a vacancy.", "structure_in_r²SCAN": {"shape": "One N lies 0.77 Å from a 4-fold site of O, with 1 N at 1.37 Å and 3 Sc at 2.10 to 2.33 Å. One N lies 0.77 Å from a 4-fold site of O, with 1 N at 1.37 Å and 3 Sc at 2.10 to 2.33 Å. Those two atoms are 1.37 Å apart.", "point_group": "C2", "atoms_Å": {"N#1": "0.000 0.000 0.000", "N#2": "-0.900 -1.032 0.000", "Sc#3": "-0.451 -0.516 -1.980", "Sc#4": "-0.503 1.945 1.122", "Sc#5": "-0.399 -2.976 1.123", "Sc#6": "2.019 -0.227 1.141", "Sc#7": "-2.921 -0.804 1.141"}, "largest_force_left_eV/Å": 0.009}, "electrons_in_r²SCAN": {"net_spin_μB": 1, "moments_in_the_atoms'_spheres_μB": {"N#1": 0.31, "N#2": 0.31}, "least_gap_within_one_spin_at_the_k_point_eV": 1.09, "energies_of_other_net_spins_above_it_unrelaxed_eV": {"3 μB": 2.8}}, "top_of_the_host's_phonon_bands_in_r²SCAN": "703 cm⁻¹, from the force constants of a perfect cell of 160 sites. Those lack the long-range field of the longest longitudinal optical waves, which may lie higher, or in a gap. Without that field a gap among the optical bands can also close, and a mode in it then isn't listed.", "local_modes": [{"r²SCAN_wavenumber_cm⁻¹": 1108, "degeneracy": 1, "lies": "58% above the host's phonon bands", "motion": "It mainly stretches N#1–N#2.", "shares_of_its_kinetic_energy": {"N#1": 0.5, "N#2": 0.5}, "moves_for_a_longest_of_1": {"N#1": "0.65 0.75 0.13", "N#2": "-0.65 -0.75 0.13"}, "changes_of_bonds_with_those_moves": {"N#1–N#2": 1.98, "N#2–Sc#3": 0.49, "N#2–Sc#5": -0.56, "N#2–Sc#7": -0.55, "N#1–Sc#3": 0.49, "N#1–Sc#4": -0.56, "N#1–Sc#6": -0.55}, "direction_of_N#2's_move": "9° from a ⟨110⟩ direction", "isotopes_in_r²SCAN": [{"change": "¹⁵N in place of ¹⁴N at N#2 and N#1", "wavenumber_cm⁻¹": 1071, "shift_cm⁻¹": -37.2}], "by_method_cm⁻¹": {"r²SCAN": 1108, "HSE06": 1167, "PBEsol": 1133, "RPBE": 1103}, "methods'_range_as_%_of_their_mean": 5.7}], "light_atoms_in_r²SCAN": [{"atom": "N#2", "neighbours_Å": {"N#1": 1.369, "Sc#3": 2.096, "Sc#5": 2.301, "Sc#7": 2.332}, "principal_axes": [{"axis": "-0.63 -0.74 0.23", "force_constant_eV/Å²": 34.4, "own_wavenumber_cm⁻¹": 817, "quartiles_cm⁻¹": [250, 670, 1110]}, {"axis": "0.13 0.20 0.97", "force_constant_eV/Å²": 12.2, "own_wavenumber_cm⁻¹": 486, "quartiles_cm⁻¹": [320, 510, 560]}, {"axis": "-0.77 0.64 -0.03", "force_constant_eV/Å²": 4.39, "own_wavenumber_cm⁻¹": 292, "quartiles_cm⁻¹": [220, 290, 290]}]}, {"atom": "N#1", "neighbours_Å": {"N#2": 1.369, "Sc#3": 2.096, "Sc#4": 2.301, "Sc#6": 2.33}, "principal_axes": [{"axis": "-0.63 -0.74 -0.23", "force_constant_eV/Å²": 34.4, "own_wavenumber_cm⁻¹": 817, "quartiles_cm⁻¹": [250, 670, 1110]}, {"axis": "-0.13 -0.20 0.97", "force_constant_eV/Å²": 12.2, "own_wavenumber_cm⁻¹": 486, "quartiles_cm⁻¹": [320, 510, 560]}, {"axis": "-0.77 0.64 0.03", "force_constant_eV/Å²": 4.38, "own_wavenumber_cm⁻¹": 292, "quartiles_cm⁻¹": [220, 280, 290]}]}], "bonds_by_method_Å": {"N#1–N#2": {"r²SCAN": 1.369, "HSE06": 1.362, "PBEsol": 1.358, "RPBE": 1.372}}, "host_crystal": {"primitive_cell_Å": ["4.9169 4.9169 4.9169", "4.9169 -4.9169 -4.9169", "-4.9169 4.9169 -4.9169"], "supercell_matrices": {"80 sites": [[1, 0, 1], [0, 1, 1], [-1, -1, 0]]}}, "run_times": ["r²SCAN relaxation, force constants and local modes, in VASP, in the small cell (80 atoms): 2,965 s on 16 vCPUs (AMD EPYC).", "HSE06 relaxation and displacements, in VASP, in the small cell (80 atoms): 3,983 s on 32 vCPUs (Intel Xeon).", "PBEsol relaxation and displacements, in VASP, in the small cell (80 atoms): 986 s on 16 vCPUs (Intel Xeon).", "RPBE relaxation and displacements, in VASP, in the small cell (80 atoms): 821 s on 16 vCPUs (AMD EPYC).", "r²SCAN single point at another spin, in VASP, in the small cell (80 atoms): 339 s on 16 vCPUs (Intel Xeon)."]}